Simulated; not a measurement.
{"material": "Pmc2₁ AlInN₂(010) [wurtzite (10-10)] on F-43m GaN(111)A", "family": "junctions of semiconductors and insulators", "design": {"substrate": "GaN F-43m", "film": "AlInN2", "fit": 1}, "method": "One abrupt interface between two stoichiometric slabs in vacuum, at 0 K, with the film strained to the substrate. Indices are on the axes of each space group's standard setting. Each crystal was relaxed beforehand in r²SCAN+rVV10 in VASP. The learned potential PET-MAD ranked its faces and endings, and with D3 chose the arrangement, and but for magnetic metals and some other magnets set the film's thinning and inner displacements and each slab's far face, which DFT holds as they are. r²SCAN+rVV10 in our DFT code (PAW, 480 eV, dipole correction) relaxed up to 6 Å on each side of the interface, and the same atoms of each slab alone, for up to three pairs of endings. The values are those of the pair with the highest work of separation less the cost of its two cuts, which is the potential's less what the bare slabs gain in DFT. Band edges are those of the unstrained bulk crystals in HSE06, plus any spin–orbit shift from r²SCAN in VASP, lined up by the atoms' potentials in each slab's middle, and followed to the interface along any field there.", "check_against_measurements": {"summary": "The valence offsets were compared with published measurements on 103 pairs, whatever face was measured, and the conduction offsets on 40, many of them derived from measured gaps. They were 0.91 and 0.93 eV off (root mean square). Half of the valence offsets were within 0.38 eV, but 19 missed by over 1 eV, and the worst by 3.9 eV. Sorted afterwards, those with a face that is said to be made neutral by a partly filled plane, or with a warning of a field, did no better than predicting no change, and those with a gap of over 6 eV were about 1.2 eV off. The work and the dipole are unchecked. About a fifth of the library was added after this comparison: most of its magnets, ordered alloys and semimetals, every crystal of over 24 atoms, and those with Pr, Nd or a noble gas.", "properties": {"valence offset": {"bar": "missed, with a mean error in a change of 0.92 eV, against a bar of 0.35 and 1.76 for predicting no change", "least_change_taken_as_resolved": "0.95 eV"}, "conduction offset": {"bar": "missed, with a mean error in a change of 0.70 eV, against a bar of 0.35 and 1.42 for predicting no change", "least_change_taken_as_resolved": "0.95 eV"}}}, "known_limit": "Our DFT code often warns that a k-mesh, which is shifted off Γ, lacks the crystal's symmetry. For 107 bulk crystals with that warning, the HSE06 gaps were within 0.1 eV of VASP's. Its effect on the slabs is untested.", "warnings": ["Under this face, AlInN₂'s ordered cell has planes with unlike shares of In and Al, where a random alloy's are alike. So its bare levels and the values belong to this ordering and ending, and needn't be the alloy's.", "AlInN₂ is a small ordered cell, which stands for a crystal whose mixed atoms are usually disordered. Its gap and band edges may differ from a random one's by a few tenths of an eV.", "Nothing tests how far the two crystals would react in time, or whether this interface could be grown. Other faces, endings or oxygen contents can give very different values."], "caution": "Some of these results are doubtful; see the notes after them.", "substrate": {"formula": "GaN", "space_group": "F-43m", "lattice_lengths_A": [4.497, 4.497, 4.497], "face": "(111)A", "cells_in_the_ending": 4, "outer_planes_before_relaxing": "Ga₃, N₄ at 0.6 Å, Ga₄ at 2.6 Å", "on_the_relaxed_bare_face": "each element's outermost atom lies at a depth of 0.0 Å for Ga and 0.3 Å for N", "hse06_gap_eV": 3.0, "r2scan_rvv10_gap_without_spin_orbit_coupling_eV": 2.14, "spin_orbit_coupling_included": true, "bare_ionisation_energy_eV": 5.45, "bare_electron_affinity_eV": 2.44}, "film": {"formula": "AlInN2", "space_group": "Pmc2_1", "lattice_lengths_A": [3.288, 5.762, 5.368], "face": "(010)", "cells_in_the_ending": 1, "outer_planes_before_relaxing": "InN, AlN at 1.0 Å, AlN at 2.7 Å", "on_the_relaxed_bare_face": "each element's outermost atom lies at a depth of 0.0 Å for N, 0.2 Å for In and 0.8 Å for Al", "note": "The lattice lengths are the unstrained crystal's, and the bare levels the strained film's.", "hse06_gap_eV": 2.51, "r2scan_rvv10_gap_without_spin_orbit_coupling_eV": 1.75, "spin_orbit_coupling_included": true, "bare_ionisation_energy_eV": 6.14, "bare_electron_affinity_eV": 3.63}, "fit": "2 cells of AlInN₂(010) on 4 of GaN(111)A, with [101] along [10-1], in 35.0 Å² and 136 atoms; the film is strained by +2.6% and −3.3% in the plane and +0.5% along its normal", "values": {"valence_offset_eV": -0.04, "conduction_offset_eV": -0.53, "work_of_separation_J_per_m2": 2.86, "shortest_distance_across_A": 1.94, "interface_dipole_eV": 0.65, "alignment": "between types I and II, as the two valence edges are nearly level"}, "standard_errors": {"valence_offset_eV": 0.09, "conduction_offset_eV": 0.09, "interface_dipole_eV": 0.09}, "definitions": {"valence_offset_eV": "The film's valence edge less the substrate's.", "conduction_offset_eV": "The film's conduction edge less the substrate's.", "work_of_separation_J_per_m2": "The energy to part the interface into two relaxed slabs, with the film still strained.", "shortest_distance_across_A": "The shortest distance between an atom of the substrate and one of the film.", "interface_dipole_eV": "How far joining raises the film's levels against the substrate's, from where a common vacuum level puts them.", "standard_errors": "Rough allowances for tied endings, a field in a slab, charge in r²SCAN's bands or a semimetal's gap on the k-mesh. They aren't statistical, and leave out the method's own error."}, "search": ["the learned potential PET-MAD, with D3's dispersion, relaxed 32 placings of 2 pairs of endings, and has a work of separation of 2.79 J/m² for this one", "GaN(111)A is made neutral by a partly filled outer plane, and ends, before relaxing and in 4 cells of its face, in Ga₃, N₄ at 0.6 Å, Ga₄ at 2.6 Å", "AlInN₂ ends, before relaxing and in one cell of its face, in InN, AlN at 1.0 Å, AlN at 2.7 Å", "AlInN₂'s indices are on its ordered cell's axes, and its (010) is the (10-10) face of its parent wurtzite"], "other_endings": ["in the same DFT with GaN ending in N, Ga₄ at 1.9 Å, N₄ at 2.6 Å, which ranks 0.19 J/m² behind: valence offset +1.44 eV, conduction offset +0.96 eV, dipole −0.02 eV and work of separation 2.28 J/m², with a bare ionisation energy of 7.61 eV for GaN and N–Ga nearest across (its joined cell's furthest atom, of N, moved 0.74 Å; less sure, for a field in a slab, states deep in a bare slab's gap and a rearranged bare slab)"], "bonding": "shortest distance across 1.94 Å (N–Ga, the film's atom first); contacts within 1.17 times their covalent radii and 0.7 Å of both atoms' shortest: N–Ga 5.7 per nm² at 1.94 Å, In–N 5.7 per nm² at 2.26 Å, In–Ga 5.7 per nm² at 2.84 Å", "structure": {"cell_A": [[6.359, 0.0, 0.0], [-3.18, 5.507, 0.0], [0.0, 0.0, 60.48]], "symbols": "Ga N N N N Ga Ga Ga Ga N N N N Ga Ga Ga Ga N N N N Ga Ga Ga Ga N N N N Ga Ga Ga Ga N N N N Ga Ga Ga Ga N N N N Ga Ga Ga Ga N N N N Ga Ga Ga Ga N N N N Ga Ga Ga Ga N N N N Ga Ga Ga In N Al N N Al N In In N Al N N Al N In In N Al N N Al N In In N Al N N Al N In In N Al N N Al N In In N Al N N Al N In In N Al N N Al N In In N Al N N Al N In", "substrate_atoms": 72, "positions_from_the_learned_potential_A": [[-1.56, 2.76, 7.21], [-1.59, 2.75, 9.14], [-3.18, 5.51, 9.26], [1.59, 2.75, 9.26], [-0.0, 5.51, 9.26], [0.03, 3.69, 9.73], [1.59, 0.92, 9.66], [3.16, 3.69, 9.72], [4.77, 0.88, 9.72], [-0.0, 3.67, 11.73], [1.59, 0.92, 11.73], [3.19, 3.67, 11.73], [4.77, 0.92, 11.73], [1.59, 4.59, 12.33], [3.18, 1.83, 12.33], [-1.59, 4.6, 12.33], [0.01, 1.83, 12.33], [1.59, 4.59, 14.3], [3.18, 1.84, 14.3], [-1.59, 4.59, 14.3], [-0.0, 1.84, 14.3], [0.0, 0.0, 14.95], [-1.59, 2.75, 14.95], [3.18, 0.0, 14.95], [1.59, 2.75, 14.95], [0.0, 0.0, 16.89], [-1.59, 2.75, 16.89], [3.18, 0.0, 16.89], [1.59, 2.75, 16.89], [1.59, 0.92, 17.54], [-0.0, 3.67, 17.54], [4.77, 0.92, 17.54], [3.18, 3.67, 17.54], [1.59, 0.92, 19.49], [-0.0, 3.67, 19.49], [4.77, 0.92, 19.49], [3.18, 3.67, 19.49], [3.18, 1.84, 20.14], [1.59, 4.59, 20.14], [-0.0, 1.84, 20.14], [-1.59, 4.59, 20.14], [3.18, 1.84, 22.09], [1.59, 4.59, 22.09], [-0.0, 1.84, 22.09], [-1.59, 4.59, 22.09], [-1.59, 2.75, 22.74], [-0.0, 0.0, 22.74], [1.59, 2.75, 22.74], [3.18, 0.0, 22.74], [-1.59, 2.75, 24.68], [-0.0, 0.0, 24.68], [1.59, 2.75, 24.68], [3.18, 0.0, 24.68], [-0.0, 3.67, 25.33], [1.59, 0.92, 25.33], [3.18, 3.67, 25.33], [4.77, 0.92, 25.33], [0.02, 3.66, 27.3], [1.57, 0.92, 27.26], [3.17, 3.68, 27.26], [4.77, 0.92, 27.27], [1.61, 4.63, 27.96], [3.18, 1.83, 27.83], [-1.6, 4.6, 27.94], [-0.02, 1.79, 27.96], [1.5, 4.63, 29.96], [3.14, 1.85, 29.78], [-1.68, 4.64, 29.8], [-0.08, 1.89, 29.96], [4.66, 2.9, 30.43], [2.99, 0.02, 30.43], [1.54, 2.78, 29.97], [2.47, 0.41, 53.08], [0.72, 1.42, 53.27], [5.84, 0.3, 52.46], [4.2, 1.25, 52.2], [-2.94, 5.37, 50.7], [-1.31, 4.42, 50.47], [4.76, 2.76, 49.63], [0.3, 1.66, 49.57], [2.67, 0.29, 47.55], [0.77, 1.38, 47.48], [5.85, 0.29, 46.59], [4.2, 1.25, 46.42], [-2.95, 5.38, 44.9], [-1.31, 4.42, 44.74], [4.74, 2.76, 43.85], [0.28, 1.67, 43.78], [2.67, 0.29, 41.76], [0.77, 1.38, 41.69], [5.85, 0.29, 40.79], [4.2, 1.25, 40.63], [-2.95, 5.38, 39.11], [-1.31, 4.42, 38.95], [4.74, 2.76, 38.06], [0.28, 1.67, 37.98], [2.66, 0.3, 35.99], [0.77, 1.39, 35.9], [5.84, 0.3, 35.04], [4.2, 1.25, 34.88], [-2.92, 5.36, 33.36], [-1.27, 4.4, 33.2], [4.76, 2.75, 32.35], [0.24, 1.6, 32.2], [4.06, 3.16, 53.08], [2.31, 4.17, 53.27], [1.07, 3.05, 52.46], [-0.57, 4.0, 52.2], [1.83, 2.61, 50.7], [3.46, 1.67, 50.47], [3.17, 0.01, 49.63], [1.89, 4.41, 49.57], [4.26, 3.05, 47.55], [2.36, 4.14, 47.48], [1.08, 3.04, 46.59], [-0.56, 4.0, 46.42], [1.82, 2.62, 44.9], [3.46, 1.67, 44.74], [3.15, 0.01, 43.85], [1.87, 4.42, 43.78], [4.26, 3.05, 41.76], [2.36, 4.14, 41.69], [1.08, 3.04, 40.79], [-0.56, 4.0, 40.63], [1.82, 2.62, 39.11], [3.46, 1.67, 38.95], [3.15, 0.01, 38.06], [1.87, 4.42, 37.98], [4.25, 3.05, 35.99], [2.36, 4.14, 35.9], [1.07, 3.05, 35.0], [-0.56, 3.99, 34.89], [1.8, 2.63, 33.26], [3.47, 1.67, 33.19], [3.18, 0.01, 32.36], [1.91, 4.5, 32.2]], "relaxed_positions_A": [[-1.56, 2.76, 7.21], [-1.59, 2.75, 9.14], [-3.18, 5.51, 9.26], [1.59, 2.75, 9.26], [-0.0, 5.51, 9.26], [0.03, 3.69, 9.73], [1.59, 0.92, 9.66], [3.16, 3.69, 9.72], [4.77, 0.88, 9.72], [-0.0, 3.67, 11.73], [1.59, 0.92, 11.73], [3.19, 3.67, 11.73], [4.77, 0.92, 11.73], [1.59, 4.59, 12.33], [3.18, 1.83, 12.33], [-1.59, 4.6, 12.33], [0.01, 1.83, 12.33], [1.59, 4.59, 14.3], [3.18, 1.84, 14.3], [-1.59, 4.59, 14.3], [0.0, 1.84, 14.3], [0.0, 0.0, 14.95], [-1.59, 2.75, 14.95], [3.18, 0.0, 14.95], [1.59, 2.75, 14.95], [0.0, 0.0, 16.89], [-1.59, 2.75, 16.89], [3.18, 0.0, 16.89], [1.59, 2.75, 16.89], [1.59, 0.92, 17.54], [0.0, 3.67, 17.54], [4.77, 0.92, 17.54], [3.18, 3.67, 17.54], [1.59, 0.92, 19.49], [0.0, 3.67, 19.49], [4.77, 0.92, 19.49], [3.18, 3.67, 19.49], [3.18, 1.84, 20.14], [1.59, 4.59, 20.14], [0.0, 1.84, 20.14], [-1.59, 4.59, 20.14], [3.18, 1.84, 22.09], [1.59, 4.59, 22.09], [0.0, 1.84, 22.09], [-1.59, 4.59, 22.09], [-1.59, 2.75, 22.74], [0.0, 0.0, 22.74], [1.59, 2.75, 22.74], [3.18, 0.0, 22.74], [-1.59, 2.75, 24.68], [0.0, 0.0, 24.68], [1.59, 2.75, 24.68], [3.18, 0.0, 24.68], [0.0, 3.67, 25.33], [1.59, 0.92, 25.33], [3.18, 3.67, 25.33], [4.77, 0.92, 25.33], [0.02, 3.66, 27.3], [1.57, 0.92, 27.27], [3.17, 3.68, 27.27], [4.77, 0.92, 27.28], [1.61, 4.63, 27.96], [3.18, 1.83, 27.84], [-1.61, 4.6, 27.95], [-0.02, 1.8, 27.96], [1.51, 4.63, 29.98], [3.15, 1.85, 29.78], [-1.7, 4.65, 29.82], [-0.07, 1.88, 29.98], [4.66, 2.9, 30.43], [3.0, 0.02, 30.43], [1.54, 2.78, 29.97], [2.47, 0.41, 53.09], [0.72, 1.42, 53.29], [5.84, 0.3, 52.47], [4.19, 1.25, 52.22], [-2.94, 5.37, 50.72], [-1.31, 4.43, 50.48], [4.76, 2.76, 49.64], [0.3, 1.66, 49.59], [2.67, 0.29, 47.57], [0.77, 1.39, 47.49], [5.85, 0.29, 46.6], [4.2, 1.25, 46.44], [-2.95, 5.38, 44.92], [-1.31, 4.42, 44.76], [4.74, 2.76, 43.86], [0.28, 1.67, 43.79], [2.67, 0.29, 41.78], [0.77, 1.39, 41.7], [5.85, 0.29, 40.81], [4.2, 1.25, 40.64], [-2.95, 5.38, 39.13], [-1.31, 4.42, 38.96], [4.74, 2.76, 38.07], [0.28, 1.67, 38.0], [2.66, 0.29, 35.99], [0.77, 1.39, 35.91], [5.85, 0.3, 35.04], [4.21, 1.24, 34.88], [-2.91, 5.35, 33.37], [-1.27, 4.4, 33.2], [4.76, 2.75, 32.36], [0.25, 1.6, 32.2], [4.06, 3.16, 53.09], [2.31, 4.17, 53.29], [1.07, 3.05, 52.47], [-0.57, 4.0, 52.22], [1.83, 2.62, 50.72], [3.46, 1.67, 50.48], [3.17, 0.01, 49.64], [1.89, 4.42, 49.59], [4.26, 3.05, 47.57], [2.36, 4.14, 47.49], [1.08, 3.05, 46.6], [-0.56, 4.0, 46.44], [1.82, 2.63, 44.92], [3.46, 1.67, 44.76], [3.15, 0.01, 43.86], [1.87, 4.43, 43.79], [4.26, 3.05, 41.78], [2.36, 4.14, 41.7], [1.08, 3.05, 40.81], [-0.56, 4.0, 40.64], [1.82, 2.63, 39.13], [3.46, 1.67, 38.96], [3.15, 0.01, 38.07], [1.87, 4.43, 38.0], [4.26, 3.05, 35.99], [2.36, 4.14, 35.91], [1.08, 3.05, 35.0], [-0.55, 3.99, 34.89], [1.81, 2.63, 33.27], [3.47, 1.67, 33.19], [3.18, 0.01, 32.36], [1.91, 4.49, 32.2]], "largest_force_eV_per_A": 0.071}, "notes_on_the_results": {"warnings": ["The slab of GaN carries a field, by which its levels are put 0.60 eV lower at the interface than in its middle. The values are less sure for that.", "Alone, the slab of GaN has states deep in its gap, as a face that isn't fully reconstructed does. Its bare levels, the dipole and the work may therefore be far from a real surface's, and so may the line-up where the crystals hardly bond.", "The joined cell has next to no gap in r²SCAN, so the offsets depend on how the states there are filled."]}, "run_times": ["structure search with the learned potential PET-MAD and D3 (136 atoms): 533 s on 16 vCPUs (AMD EPYC).", "r²SCAN+rVV10 potentials and edges of a bulk crystal in our DFT code, 2 runs (2 to 8 atoms): 5 to 6 s each on 16 vCPUs (AMD EPYC).", "HSE06 band edges of a bulk crystal in our DFT code, 2 runs (2 to 8 atoms): 4 to 9 s each on 16 vCPUs (AMD EPYC).", "r²SCAN+rVV10 relaxation of a slab in our DFT code, 5 runs (64 to 136 atoms): 46 to 482 s each on 16 vCPUs (AMD EPYC, Intel Xeon).", "r²SCAN+rVV10 single point of a slab in our DFT code, 5 runs (64 to 136 atoms): 26 to 205 s each on 16 vCPUs (AMD EPYC, Intel Xeon)."]}